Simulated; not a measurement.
{"material": "amorphous Si₉₀Sc₁₀ oxide", "family": "silicate, aluminate and oxynitride glasses", "design": {"Al": 0, "Mg": 0, "Sr": 0, "La": 0, "Y": 0, "Sc": 10, "Ta": 0, "Ti": 0, "nitrogen": 0}, "nominal_atomic_percent": {"Si": 30.51, "Sc": 3.39, "O": 66.1}, "method": "One small cell of this glass, which a learned potential quenched from the melt. r²SCAN in the DFT code relaxed the atoms without spin, in a cell whose volume the potential had set, and HSE06 was run on the result. A gap lies between a cell's highest filled and lowest empty levels at Γ, so tail and defect states count. The formation energy is from the elements' crystals and O₂ and N₂ molecules, with no correction. The quench is many orders of magnitude faster than any real melt's, and the glass has no hydrogen or pores, so a deposited film may be denser or lighter. This composition may crystallise or unmix when it is really melted.", "check_against_measurements": "None of these values has been checked against measurements.", "atoms_in_the_cell": {"O": 53, "Sc": 2, "Si": 25}, "shows_crystalline_order": false, "formation_energy_ev_per_atom": -2.96, "r2scan_gap_ev": 4.66, "hse06_gap_ev": 6.046, "relaxation": {"converged": true, "steps": 5, "energy_change_ev": -0.06, "largest_force_left_ev_per_angstrom": 0.053}, "structure_from_the_learned_potential": {"cubic_cell_side_angstrom": 10.635, "positions_angstrom": {"O": [[4.775, 1.756, 9.777], [3.99, 9.814, 9.73], [8.747, 10.481, 8.977], [4.99, 6.097, 2.753], [9.643, 8.432, 3.038], [9.126, 1.623, 0.36], [4.161, 6.177, 5.577], [2.658, 4.216, 6.513], [6.882, 0.447, 0.069], [0.674, 10.242, 7.68], [5.046, 7.578, 8.909], [2.184, 10.174, 4.298], [8.442, 4.431, 0.486], [0.672, 0.45, 1.947], [6.35, 6.226, 7.185], [0.264, 7.464, 7.445], [2.298, 1.082, 9.123], [2.584, 7.528, 10.056], [4.782, 7.937, 0.79], [6.135, 5.338, 0.628], [2.927, 0.602, 6.624], [4.149, 3.817, 1.826], [1.929, 4.005, 8.975], [0.284, 7.778, 0.814], [7.047, 1.966, 4.755], [8.932, 9.527, 0.788], [4.63, 2.79, 4.222], [4.654, 8.559, 3.236], [2.774, 4.638, 3.917], [1.427, 6.26, 5.401], [6.318, 4.605, 5.234], [2.349, 8.706, 6.442], [9.21, 0.526, 4.052], [2.33, 2.227, 3.002], [10.161, 3.562, 9.627], [6.56, 3.87, 2.815], [8.088, 10.571, 6.315], [1.179, 5.402, 0.38], [8.375, 6.938, 1.255], [9.366, 6.477, 5.535], [0.139, 4.78, 7.115], [7.525, 6.545, 9.466], [10.438, 9.068, 5.482], [6.376, 7.471, 4.953], [0.953, 2.257, 7.227], [7.234, 8.628, 7.817], [4.643, 9.601, 5.542], [7.373, 2.728, 9.446], [6.919, 9.845, 4.203], [3.091, 0.842, 0.941], [6.398, 0.594, 8.135], [1.325, 2.802, 0.709], [2.61, 7.115, 1.98]], "Sc": [[0.274, 10.181, 3.637], [8.753, 8.154, 4.829]], "Si": [[3.441, 3.337, 3.242], [8.497, 0.17, 10.576], [4.207, 7.413, 2.197], [2.767, 5.352, 5.36], [5.777, 6.067, 5.703], [1.782, 1.539, 1.624], [7.813, 0.524, 4.798], [1.702, 0.878, 7.651], [0.985, 3.95, 10.289], [7.653, 5.835, 0.289], [6.187, 3.27, 4.298], [0.764, 8.875, 6.789], [1.399, 3.804, 7.457], [4.065, 8.23, 10.004], [6.54, 7.259, 8.391], [6.329, 1.45, 9.523], [9.469, 8.143, 1.44], [3.039, 9.95, 5.623], [8.76, 3.068, 10.295], [5.601, 8.888, 4.479], [7.624, 10.212, 7.823], [3.547, 0.704, 10.052], [5.476, 4.754, 1.962], [1.655, 6.934, 0.64], [0.088, 6.218, 6.363]]}}, "structure_relaxed_by_dft": {"cubic_cell_side_angstrom": 10.635, "positions_angstrom": {"O": [[4.787, 1.75, 9.797], [3.986, 9.818, 9.725], [8.735, 10.481, 8.968], [5.011, 6.109, 2.749], [9.651, 8.43, 3.024], [9.139, 1.617, 0.348], [4.156, 6.163, 5.587], [2.632, 4.205, 6.501], [6.892, 0.425, 0.055], [0.665, 10.253, 7.672], [5.041, 7.586, 8.907], [2.169, 10.161, 4.305], [8.453, 4.432, 0.457], [0.682, 0.477, 1.971], [6.346, 6.219, 7.184], [0.26, 7.465, 7.47], [2.297, 1.095, 9.126], [2.581, 7.536, 10.058], [4.784, 7.945, 0.788], [6.137, 5.35, 0.623], [2.91, 0.606, 6.617], [4.164, 3.834, 1.834], [1.938, 4.001, 8.97], [0.293, 7.765, 0.82], [7.049, 1.975, 4.754], [8.951, 9.515, 0.771], [4.642, 2.818, 4.222], [4.62, 8.57, 3.244], [2.774, 4.652, 3.915], [1.429, 6.274, 5.422], [6.323, 4.615, 5.229], [2.33, 8.711, 6.459], [9.174, 0.489, 4.036], [2.35, 2.235, 3.009], [10.173, 3.549, 9.618], [6.577, 3.881, 2.816], [8.08, 10.568, 6.313], [1.184, 5.393, 0.373], [8.379, 6.932, 1.234], [9.373, 6.489, 5.548], [0.139, 4.789, 7.126], [7.517, 6.55, 9.459], [10.428, 9.065, 5.502], [6.367, 7.469, 4.948], [0.947, 2.257, 7.223], [7.224, 8.632, 7.817], [4.627, 9.591, 5.56], [7.385, 2.702, 9.444], [6.889, 9.845, 4.211], [3.094, 0.838, 0.944], [6.381, 0.587, 8.13], [1.337, 2.8, 0.708], [2.623, 7.089, 1.974]], "Sc": [[0.277, 10.192, 3.637], [8.79, 8.162, 4.831]], "Si": [[3.452, 3.355, 3.242], [8.505, 0.164, 10.569], [4.212, 7.414, 2.196], [2.755, 5.349, 5.364], [5.769, 6.064, 5.698], [1.801, 1.547, 1.637], [7.799, 0.522, 4.801], [1.696, 0.883, 7.65], [0.995, 3.942, 10.28], [7.653, 5.829, 0.271], [6.195, 3.28, 4.294], [0.755, 8.871, 6.813], [1.389, 3.798, 7.459], [4.06, 8.235, 10.005], [6.531, 7.265, 8.386], [6.333, 1.431, 9.52], [9.476, 8.132, 1.435], [3.023, 9.943, 5.632], [8.772, 3.055, 10.28], [5.583, 8.885, 4.486], [7.61, 10.217, 7.818], [3.552, 0.708, 10.052], [5.493, 4.76, 1.967], [1.664, 6.919, 0.637], [0.095, 6.227, 6.383]]}}, "run_times": ["a learned potential's quench at 7 K/ps in LAMMPS, 4 melts to a run, 4 runs (399 to 401 atoms): 4,799 to 5,319 s each on 4 vCPUs (AMD EPYC).", "a learned potential's quench of 6 small cells in LAMMPS (80 atoms): 311 s on 4 vCPUs (AMD EPYC).", "r²SCAN relaxation, 6 runs (80 to 82 atoms): 26 to 170 s each on 16 vCPUs (Intel Xeon).", "r²SCAN single point, 6 runs (80 to 82 atoms): 6 to 13 s each on 16 vCPUs (Intel Xeon).", "HSE06 single point, 6 runs (80 to 82 atoms): 20 to 34 s each on 16 vCPUs (Intel Xeon)."]}